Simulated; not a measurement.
{"formula": "Zr2Mo3Si4", "space_group": "Pnma", "property": "plasma frequency and Fermi velocity", "method": {"name": "r²SCAN", "program": "The DFT code and BoltzTraP2 26.3.1", "known_error": "In our tests on 28 metals, its plasma frequencies missed the measured ones by 13% in the median and were mostly too high, most of all in the magnets Fe and FeSn, at 1.7 and 2.6 times the measured."}, "notes": ["BoltzTraP2 interpolated the bands from 1226 irreducible k-points. The sums over the Fermi surface are at 300 K, without spin–orbit coupling. The plasma frequency is Drude's, unscreened. All electrons are taken to have one mean free path λ, which isn't calculated. Correlations that make electrons heavier are left out."], "caution": "The crystal's structure or ground state is in some doubt; see the notes after the results.", "structure": {"cell": {"a": 6.598, "b": 12.602, "c": 6.756}, "sites": [["Zr", "8d", 0.0042, 0.0943, 0.1701], ["Mo", "4c", 0.1666, 0.25, 0.4883], ["Mo", "8d", 0.1685, 0.6235, 0.3345], ["Si", "4c", 0.0339, 0.25, 0.8749], ["Si", "4c", 0.2984, 0.25, 0.1344], ["Si", "8d", 0.165, 0.0429, 0.5415]], "relaxed_in": "r²SCAN", "starting_structure": "a guess, made by putting other elements into another crystal's structure, and relaxing or resizing it with learned potentials"}, "values": {"plasma_frequency_eV": 2.39, "rms_fermi_velocity_1e5_m_per_s": 2.61, "resistivity_times_mean_free_path_1e-16_ohm_m2": 24.2, "lowest_plasma_frequency_eV": 1.77, "highest_plasma_frequency_eV": 2.89, "resistivity_times_mean_free_path_along_best_axis_1e-16_ohm_m2": 16.2, "resistivity_times_mean_free_path_along_worst_axis_1e-16_ohm_m2": 40.5}, "ground_state": {"method": "r²SCAN", "program": "dft", "energy_above_hull_meV_per_atom": 0, "magnetic_order": "none"}, "notes_on_the_results": {"notes": ["The plasma frequency is 2.89 eV along a, 2.37 along c and 1.77 along b, with a root mean square of 2.39. On their own k-mesh, these sums have 0.50 states per eV and atom at the Fermi level.", "The resistivity times λ is 16.2 × 10⁻¹⁶ Ω m² along a, 26.5 along c and 40.5 along b, with a harmonic mean of 24.2.", "The remaining notes are on the crystal's structure and ground state.", "Learned potentials relaxed some other structures of this formula and put them higher, and DFT didn't calculate them, so one may still be lower."]}, "run_times": {"this_property": ["r²SCAN single point with band energies, 10 runs (36 atoms, 90 k-points): from 27 s (bands at 36 k-points) to 5.8 min (bands at 613 k-points) on 16 vCPUs (Intel Xeon), summing to 20 min.", "BoltzTraP2, band interpolation and Boltzmann transport, 5 runs (36 atoms, 15 bands): from 3 s (80 irreducible k-points) to 10 s (1,226 irreducible k-points) on 4 vCPUs (AMD EPYC), summing to 26 s.", "Together these used 5.4 vCPU-hours."]}}